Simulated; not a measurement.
{"formula": "TeSO4", "space_group": "Ima2", "property": "lattice thermal conductivity", "of": {"temperature_K": 300}, "method": {"name": "harmonic phonons by finite displacements in r²SCAN", "program": "Our DFT code for the forces and phonopy 4.13 for the interpolation, with our own scripts for the force constants and sums", "known_error": "In our tests of r²SCAN, 11 of 136 crystals with a measured structure had an imaginary mode, and in 7 crystals whose lowest mode was at 20i to 73i cm⁻¹, VASP's lay within 9 cm⁻¹ of it."}, "notes": ["The values leave out spin–orbit coupling.", "The remaining notes are on the crystal's structure and ground state.", "The gap in r²SCAN is typically 20 to 30% too narrow, by our tests.", "With spin–orbit coupling a gap in r²SCAN is usually too narrow, so it needn't be nearer the real one than the gap without."], "caution": "Some of these results are doubtful; see the notes after them.", "structure": {"cell": {"a": 6.582, "b": 12.259, "c": 4.478}, "sites": [["Te", "4b", 0.25, 0.1373, 0], ["S", "4b", 0.25, 0.6253, 0.2722], ["O", "4b", 0.25, 0.2012, 0.6138], ["O", "4b", 0.25, 0.5056, 0.1798], ["O", "8c", 0.072, 0.636, 0.5011]], "relaxed_in": "r²SCAN", "starting_structure": "a guess, made by putting other elements into another crystal's structure, and relaxing or resizing it with learned potentials"}, "values": {"conductivity_W_per_m_K": null}, "ground_state": {"method": "r²SCAN", "program": "our DFT code", "energy_above_hull_meV_per_atom": 92, "magnetic_order": "none"}, "notes_on_the_results": {"notes": ["No conductivity was calculated, since the Boltzmann equation needs every phonon to be real.", "There are imaginary modes at 2 of the 5 wavevectors that were calculated. The lowest calculated mode is 48i cm⁻¹ at Γ. It has 79% of its kinetic energy on O and 15% on S. O moves furthest. So the crystal would distort at 0 K, unless zero-point motion prevents it. Heat can make such a structure stable, which harmonic phonons can't show."]}, "run_times": {"this_property": ["Our DFT code, r²SCAN single point, 92 runs: from 10 s (12 atoms, 64 k-points) to 37 s (24 atoms, 32 k-points) on 4 vCPUs (AMD EPYC), summing to 36 min.", "Our DFT code, r²SCAN DFPT permittivity and Born charges with their ground state (12 atoms, 48 k-points, 324-point k-mesh for the density and further k-points of its own for the field's response): 30 s on 16 vCPUs (Intel Xeon).", "phonopy, phonon spectrum and thermal properties from given force constants (12 atoms): 6 s on 4 vCPUs (AMD EPYC).", "phonopy, phonon density of states from given force constants (12 atoms): 6 s on 4 vCPUs (Intel Xeon).", "Together these used 2.6 vCPU-hours."]}}